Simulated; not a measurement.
{"formula": "CsGeH3", "space_group": "Pnma", "property": "orbital make-up of the electronic states", "method": {"name": "r²SCAN, with Löwdin's projections of the states", "program": "our DFT code", "known_error": "In our tests on 61 crystals, our DFT code and VASP agreed within 0.05 eV on a centre and 1 point on a share nine times in ten, but another choice of orbitals often changes a share by 10 to 60% of itself, and typically moves a centre by 0.1 eV, or by 0.3 for an early metal's d and 0.7 for a metal's p."}, "notes": ["Our DFT code projects the states on free atoms' orbitals, made orthogonal by Löwdin's method, and our own script averages over energy, so counts and shares are approximate.", "A shell's centre is the mean energy of the middle 80% of its filled states, over all its element's atoms, and its marks are the means around their 10% and 90% points. Its count includes its share of the bonds, so a formally empty shell has one too.", "Energies are from the valence-band top, and states are counted down to −12 eV, or −17 for Cs 5p, Ge 4s and Ge 4p. A shell may have gaps between its marks, so its centre is a mean and needn't be a level. Weight in a distant band can pull a mark far out, and the centre too.", "The shares of the highest filled and the lowest empty state are means over any states that are degenerate with them. Those within 0.3 eV can differ, since a flatter band nearby can outweigh that state.", "The rest of the states lies in shells that aren't named, such as most elements' outer s, or in no orbital, as between the atoms. Most metals' empty p shells aren't projected on, so their neighbours' counts and shares take in part of that weight.", "The empty d shell of Cs isn't projected on, so the other atoms' shares take in part of that weight.", "These states are calculated without spin–orbit coupling, which would split Cs 5p.", "The remaining notes are on the crystal's structure and ground state.", "The gap in r²SCAN is typically 20 to 30% too narrow, by our tests."], "structure": {"cell": {"a": 9.658, "b": 5.963, "c": 7.529}, "sites": [["Cs", "4c", 0.1934, 0.25, 0.1575], ["Ge", "4c", 0.0459, 0.25, 0.6547], ["H", "4c", 0.3828, 0.25, 0.8112], ["H", "8d", 0.0696, 0.0574, 0.8002]], "relaxed_in": "r²SCAN", "starting_structure": "a guess, made by putting other elements into another crystal's structure, and relaxing or resizing it with learned potentials"}, "values": {"filled_shells": {"Cs 5p": {"electrons_per_atom": 6.0, "centre_eV": -8.22, "lower_mark_eV": -8.7, "upper_mark_eV": -7.8}, "Ge 4s": {"electrons_per_atom": 1.5, "centre_eV": -6.85, "lower_mark_eV": -9.2, "upper_mark_eV": -0.5}, "Ge 4p": {"electrons_per_atom": 2.8, "centre_eV": -2.02, "lower_mark_eV": -3.9, "upper_mark_eV": -0.4}, "H 1s": {"electrons_per_atom": 1.1, "centre_eV": -3.96, "lower_mark_eV": -9.0, "upper_mark_eV": -1.9}}, "shares_within_0.3_eV_of_the_valence_band_top_percent": {"Ge 4p": 58, "Ge 4s": 24, "H 1s": 13, "the rest": 5}, "shares_within_0.3_eV_of_the_conduction_band_bottom_percent": {"Ge 4p": 39, "H 1s": 23, "Ge 4s": 1, "the rest": 37}, "shares_of_the_highest_filled_state_percent": {"Ge 4p": 59, "Ge 4s": 25, "H 1s": 11, "the rest": 4}, "shares_of_the_lowest_empty_state_percent": {"Ge 4p": 42, "H 1s": 27, "the rest": 32}}, "ground_state": {"method": "r²SCAN", "program": "our DFT code", "energy_above_hull_meV_per_atom": 0, "magnetic_order": "none"}, "notes_on_the_results": {"notes": ["The highest energy at which Cs 5p holds most of the states is −7.64 eV, and the next band begins 4.15 eV above that."]}, "run_times": {"this_property": ["Our DFT code, r²SCAN single point with density of states (20 atoms, 60 k-points, 480-point k-mesh for the density of states): 40 s on 16 vCPUs (Intel Xeon)."]}}